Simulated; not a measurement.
{"material": "amorphous As₂₉Ge₂₆S₂₈.₄Se₁₆.₆", "family": "chalcogenide glasses", "design": {"Ge": 26, "As": 29, "Sb": 0, "Si": 0, "Ga": 0, "chalcogens": {"S": 63, "Se": 37}}, "nominal_atomic_percent": {"As": 29, "Ge": 26, "S": 28.35, "Se": 16.65}, "method": "One small cell of this glass, which a learned potential quenched from the melt. r²SCAN-D3 in the DFT code relaxed the atoms without spin, in a cell whose volume the potential had set, and HSE06 was run on the result. A gap lies between a cell's highest filled and lowest empty levels at Γ. The gap without tail states leaves about four orbitals per hundred atoms out of each band. The formation energy is from the elements' crystals, with no correction. The quench is many orders of magnitude faster than any real melt's, and the glass has no hydrogen or pores, so a deposited film may be denser or lighter. This composition may crystallise or unmix when it is really melted. In tests r²SCAN-D3 lowered the potential's resting cells by 20 to 75 meV/atom, so the potential's structures are approximate.", "check_against_measurements": "None of these values has been checked against measurements.", "atoms_in_the_cell": {"As": 22, "Ge": 20, "S": 22, "Se": 13}, "shows_crystalline_order": false, "formation_energy_ev_per_atom": -0.105, "r2scan_gap_ev": 0.921, "r2scan_gap_without_tail_states_ev": 1.579, "hse06_gap_ev": 1.317, "hse06_gap_without_tail_states_ev": 2.032, "relaxation": {"converged": true, "steps": 13, "energy_change_ev": -1.829, "largest_force_left_ev_per_angstrom": 0.047}, "structure_from_the_learned_potential": {"cubic_cell_side_angstrom": 12.815, "positions_angstrom": {"As": [[0.886, 9.641, 4.588], [8.017, 9.04, 8.378], [4.178, 0.123, 9.012], [7.206, 8.105, 2.442], [8.751, 5.905, 6.411], [11.056, 1.165, 8.167], [10.989, 5.859, 10.021], [8.037, 11.47, 7.759], [3.377, 3.6, 2.753], [5.235, 2.133, 3.576], [6.923, 1.872, 11.751], [2.511, 1.702, 9.892], [6.422, 3.978, 4.74], [4.723, 5.518, 3.751], [9.429, 3.03, 7.972], [1.779, 9.334, 2.207], [4.263, 0.708, 5.43], [8.177, 8.301, 5.956], [2.683, 10.849, 9.11], [1.495, 6.877, 2.553], [9.341, 4.024, 10.318], [12.624, 7.425, 4.301]], "Ge": [[4.161, 3.561, 9.46], [9.328, 6.785, 3.215], [10.649, 3.583, 2.12], [9.099, 0.82, 11.418], [9.267, 0.368, 2.626], [5.879, 3.606, 7.322], [5.427, 0.032, 11.15], [12.317, 9.732, 8.584], [10.842, 6.42, 7.658], [9.676, 12.379, 9.382], [1.376, 8.765, 11.351], [12.726, 6.438, 0.737], [10.248, 0.691, 5.842], [7.876, 10.91, 0.311], [5.932, 1.109, 1.198], [5.034, 7.085, 7.326], [12.736, 2.434, 3.918], [2.891, 5.58, 11.428], [0.304, 4.303, 8.906], [3.892, 10.571, 4.442]], "S": [[12.281, 8.344, 12.461], [4.665, 4.254, 11.622], [4.15, 0.067, 0.184], [12.603, 5.277, 6.879], [0.814, 11.456, 7.916], [2.675, 5.382, 9.148], [11.121, 8.612, 7.035], [6.762, 11.018, 11.182], [12.5, 2.405, 1.681], [1.832, 10.964, 11.209], [8.708, 2.519, 1.83], [2.703, 12.477, 4.208], [9.52, 11.325, 6.079], [7.449, 1.973, 7.952], [10.619, 2.527, 11.423], [6.056, 7.882, 5.346], [10.553, 5.62, 1.094], [7.022, 12.018, 2.103], [2.786, 9.07, 5.692], [10.965, 3.782, 4.33], [8.091, 8.677, 0.435], [4.02, 9.555, 2.452]], "Se": [[10.906, 10.546, 10.316], [5.669, 9.006, 8.738], [7.095, 5.628, 8.216], [1.445, 2.256, 7.854], [3.357, 7.761, 12.172], [0.996, 7.963, 9.176], [10.005, 12.112, 0.333], [12.377, 0.257, 4.754], [1.948, 3.488, 4.674], [5.755, 11.61, 5.433], [0.913, 4.648, 12.321], [6.014, 6.092, 1.789], [10.907, 8.631, 3.144]]}}, "structure_relaxed_by_dft": {"cubic_cell_side_angstrom": 12.815, "positions_angstrom": {"As": [[0.75, 9.688, 4.656], [8.01, 9.095, 8.366], [4.019, 0.023, 8.992], [7.067, 8.25, 2.728], [8.847, 5.838, 6.485], [10.943, 1.159, 7.797], [11.528, 5.425, 9.969], [8.064, 11.477, 7.61], [3.665, 3.32, 2.823], [5.517, 2.091, 3.952], [6.92, 1.874, 11.26], [2.59, 1.725, 10.063], [6.228, 4.122, 5.107], [4.555, 5.498, 3.847], [9.413, 2.996, 7.903], [1.596, 9.304, 2.236], [4.176, 0.676, 5.515], [8.205, 8.17, 6.015], [2.637, 10.761, 9.195], [1.425, 6.865, 2.717], [9.599, 3.882, 10.253], [12.43, 7.488, 4.311]], "Ge": [[4.249, 3.52, 9.566], [9.188, 7.132, 3.619], [10.768, 3.527, 2.065], [9.073, 0.734, 11.159], [9.093, 0.47, 2.575], [5.951, 3.775, 7.586], [5.339, 0.035, 11.09], [12.341, 9.742, 8.579], [11.04, 6.342, 7.672], [9.779, 12.318, 9.14], [1.355, 8.706, 11.41], [0.008, 6.274, 0.818], [9.915, 0.707, 5.446], [7.531, 11.107, 0.447], [5.857, 1.819, 0.793], [5.09, 7.041, 7.529], [12.796, 2.251, 3.819], [2.962, 5.552, 11.54], [0.565, 4.37, 8.626], [3.813, 10.57, 4.373]], "S": [[12.29, 8.143, 12.466], [4.911, 4.492, 11.549], [4.003, 0.666, 12.752], [0.056, 5.37, 6.701], [0.837, 11.466, 7.948], [2.697, 5.3, 9.239], [11.133, 8.567, 7.077], [6.306, 10.847, 11.434], [12.486, 2.179, 1.582], [1.847, 10.877, 11.366], [8.755, 2.665, 1.796], [2.777, 12.536, 4.011], [9.465, 11.248, 5.86], [7.339, 2.001, 7.791], [10.725, 2.272, 11.353], [6.087, 7.667, 5.521], [10.703, 5.474, 0.946], [6.756, 12.529, 1.995], [2.677, 9.175, 5.714], [11.269, 3.876, 4.214], [8.125, 8.984, 0.854], [3.842, 9.51, 2.417]], "Se": [[10.957, 10.528, 10.293], [5.662, 9.108, 8.673], [7.216, 5.702, 8.454], [1.451, 2.27, 7.993], [3.366, 7.743, 12.214], [1.013, 7.987, 9.178], [9.721, 12.1, 0.154], [12.251, 0.157, 4.677], [2.082, 3.104, 4.658], [5.655, 11.509, 5.453], [1.123, 4.457, 12.458], [6.095, 6.038, 2.046], [10.839, 8.764, 2.994]]}}, "run_times": ["a learned potential's quench at 0.5 K/ps in LAMMPS, 4 melts to a run, 4 runs (399 to 400 atoms): 7,908 to 7,999 s each on 4 vCPUs (AMD EPYC).", "a learned potential's quench of 6 small cells in LAMMPS (82 atoms): 294 s on 4 vCPUs (AMD EPYC).", "r²SCAN-D3 relaxation, 6 runs (77 to 82 atoms): 85 to 122 s each on 16 vCPUs (AMD EPYC).", "r²SCAN-D3 single point, 6 runs (77 to 82 atoms): 7 to 37 s each on 16 vCPUs (AMD EPYC, Intel Xeon).", "HSE06 single point, 6 runs (77 to 82 atoms): 21 to 79 s each on 16 vCPUs (AMD EPYC, Intel Xeon)."]}